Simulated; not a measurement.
{"property": "local vibrational modes of a defect", "host": "zinc-blende GaAs", "formula": "GaAs", "defect": "O on a site of As paired with Zn on a site of Ga", "symbol": "O_As–Zn_Ga", "charge": "0", "space_group_of_the_host": "F-43m", "series": ["Local modes of O on a site of As paired with another defect, in zinc-blende GaAs", "Local modes of O_As–Zn_Ga in zinc-blende GaAs, by charge", "Local modes of O_As–Zn_Ga(0) across hosts"], "method": "Every value is calculated by DFT, and not measured, in the plane-wave PAW program VASP 6.6.1, and is in the meta-GGA r²SCAN unless it's under another method's name. The cell has 64 sites, on the lattice of r²SCAN in our DFT code, with a shifted 2×2×2 k-mesh, a cutoff of 500 eV and the PAW files As_GW, Ga_d_GW, O_GW_new and Zn_GW. Each run began with a rough one in PBEsol. The form and spin that it starts from were the lowest at this charge in HSE06, in a search of many sites, shapes and spins in our DFT code, on an earlier build, in which this charge is stable for some Fermi levels. That leaves out states whose carrier spreads into the host's bands. Such a search misses a lower form in about 4% of cases. r²SCAN relaxed that start, and moved the light atom (O#1) by ±0.02 Å along three axes. The other force constants began as the perfect supercell's in r²SCAN, with guessed springs for new bonds. Those that a local mode needs were then calculated, by further moves along it, until at least 95% of it lay along calculated moves. That analysis is by our own code. To compare methods, r²SCAN, the screened hybrid HSE06 and the GGAs PBEsol and RPBE were each set to relax the defect in a cell of 64 sites with one k-point, and to move it there along the highest of those modes, up to three (only the highest of a degenerate set), allowing for a small change in their shape. All keep that one lattice. Each method's own would change its values. There is no dispersion term, spin–orbit coupling, temperature or zero-point expansion of the lattice.", "lab_check": "For modes of heavier atoms, r²SCAN passed a check against 45 measured lines in semiconductors, with none in an oxide. It found no mode for one. Its harmonic values of the rest were 2.0% off on average and 9% at worst, and its changes between defects in one host were 8% off, with the right sign in 269 of the 270 that were over 3%. HSE06 was about 2% off, and PBEsol and RPBE 3 to 4% too low. Over both H and heavier atoms, 45 isotope shifts were 4.6% off. Most of the measured lines were read in abstracts, reviews and tables, and no mode in a gap of the host's bands was among them.", "known_error": "No larger cell was tried in this host. In silicon, a cell of this size with this k-mesh mostly gave wavenumbers up to 3% lower than one of 216 sites, and another structure for H beside Pt or Ag. Harder PAW files at 950 eV changed 115 defects' modes by 0.5% on average and 7% at most. Moving every atom changed three defects' by at most 0.2%. A mode near a band's edge can count as local in one cell and not in another, and one can be missed if it's weakly localised, above all in a gap, or if it lies mostly on a displaced neighbour. Under 1,000 cm⁻¹ HSE06's values, which come from its forces, are now and then rough. ", "definitions": "A local mode here lies outside the perfect crystal's phonon bands (over 1% above their top, or in a gap and 2.5% clear of them), and has at least 30% of its kinetic energy on the light atoms and their neighbours. The defect's other atoms may have modes of their own, which are given apart, and only where they were calculated and lie over 2% above the bands. The point group is that of the atoms within about 3 Å of the defect, to 0.05 Å. Modes that it makes degenerate are given as one, at their mean, since the cell's shape and its k-points can split them, and can lower the point group too. Wavenumbers are harmonic unless they're called anharmonic, and are for each element's commonest isotope. Whether a mode shows in infrared absorption or Raman scattering isn't calculated. A light atom's force constants and own wavenumbers are with every other atom held, along its three principal axes, and aren't lines of a spectrum. Its quartiles are those of the wavenumbers among which its kinetic energy along that axis is shared once all atoms move. Inside the host's bands these are rough, since they rest mostly on the perfect crystal's force constants, and are no sharp lines. A small v is a vacancy.", "structure_in_r²SCAN": {"shape": "One O lies 0.51 Å from a 4-fold site of As, with 3 Ga at 2.02 Å. One Zn lies 0.41 Å from a 4-fold site of Ga, with 3 As at 2.38 Å. Those two atoms are 3.37 Å apart.", "point_group": "C3v", "atoms_Å": {"O#1": "0.000 0.000 0.000", "Ga#2": "1.007 -1.008 1.436", "Ga#3": "-1.436 -1.008 -1.007", "Ga#4": "1.008 1.436 -1.007", "Zn#5": "-1.948 1.946 1.947"}, "largest_force_left_eV/Å": 0.007}, "electrons_in_r²SCAN": {"net_spin_μB": 0, "least_gap_within_one_spin_at_the_k_point_eV": 1.19, "energies_of_other_net_spins_above_it_unrelaxed_with_64_sites_and_one_k_point_eV": {"2 μB": 1.4}}, "top_of_the_host's_phonon_bands_in_r²SCAN": "285 cm⁻¹, from the force constants of a perfect cell of 216 sites. Those lack the long-range field of the longest longitudinal optical waves, which may lie higher, or in a gap. Without that field a gap among the optical bands can also close, and a mode in it then isn't listed.", "local_modes": [{"r²SCAN_wavenumber_cm⁻¹": 394, "degeneracy": 2, "split_in_this_cell_into_cm⁻¹": [394, 394], "lies": "38% above the host's phonon bands", "shares_of_its_kinetic_energy": {"O#1": 0.92, "Ga#2": 0.02, "Ga#3": 0.02, "Ga#4": 0.02}, "isotopes_in_r²SCAN": [{"change": "¹⁸O in place of ¹⁶O at O#1", "wavenumber_cm⁻¹": 373, "shift_cm⁻¹": -20.6}], "by_method_with_64_sites_and_one_k_point_cm⁻¹": {"r²SCAN": 397, "HSE06": 397, "PBEsol": 385, "RPBE": 381}, "methods'_range_as_%_of_their_mean": 4.1}, {"r²SCAN_wavenumber_cm⁻¹": 290, "degeneracy": 1, "lies": "2% above the host's phonon bands, but so near them that the longest longitudinal optical waves, which the cell lacks, may reach it", "shares_of_its_kinetic_energy": {"O#1": 0.44, "Ga#4": 0.07, "Ga#2": 0.07, "Ga#3": 0.07}, "moves_for_a_longest_of_1": {"O#1": "-0.58 0.58 0.58", "Ga#2": "0.13 -0.13 -0.03", "Ga#3": "0.03 -0.13 -0.13", "Ga#4": "0.13 -0.03 -0.13"}, "changes_of_bonds_with_those_moves": {"O#1–Ga#2": 0.27, "O#1–Ga#4": 0.27, "O#1–Ga#3": 0.27}, "direction_of_O#1's_move": "0° from a ⟨111⟩ direction", "isotopes_in_r²SCAN": [{"change": "¹⁸O in place of ¹⁶O at O#1", "no_value": "It then mixes with other modes, or no longer counts as local."}], "by_method_with_64_sites_and_one_k_point_cm⁻¹": {"r²SCAN": 287, "HSE06": 293, "PBEsol": 278, "RPBE": 282}, "methods'_range_as_%_of_their_mean": 5.5}], "light_atoms_in_r²SCAN": [{"atom": "O#1", "neighbours_Å": {"Ga#2": 2.023, "Ga#4": 2.023, "Ga#3": 2.023}, "principal_axes": [{"axis": "-0.26 0.54 -0.80", "force_constant_eV/Å²": 8.53, "own_wavenumber_cm⁻¹": 381, "quartiles_cm⁻¹": [390, 390, 390]}, {"axis": "0.78 0.61 0.16", "force_constant_eV/Å²": 8.51, "own_wavenumber_cm⁻¹": 380, "quartiles_cm⁻¹": [390, 390, 390]}, {"axis": "0.58 -0.58 -0.58", "force_constant_eV/Å²": 3.79, "own_wavenumber_cm⁻¹": 254, "quartiles_cm⁻¹": [230, 280, 290]}]}], "bonds_by_method_with_64_sites_and_one_k_point_Å": {"mean from O#1 to Ga#2, Ga#4 and Ga#3": {"r²SCAN": 2.023, "HSE06": 2.018, "PBEsol": 2.016, "RPBE": 2.042}}, "host_crystal": {"primitive_cell_Å": ["2.8340 -2.8341 0.0000", "-2.8340 0.0000 -2.8340", "2.8340 2.8341 0.0000"], "supercell_matrices": {"64 sites": [[2, 4, 2], [2, 0, 2], [2, 0, -2]]}}, "run_times": ["r²SCAN relaxation, force constants and local modes, in VASP, in the small cell, on a 2×2×2 k-mesh (64 atoms): 5,199 s on 32 vCPUs (Intel Xeon).", "r²SCAN relaxation and displacements, in VASP, in the small cell (64 atoms): 1,456 s on 16 vCPUs (AMD EPYC).", "HSE06 relaxation and displacements, in VASP, in the small cell (64 atoms): 1,986 s on 32 vCPUs (AMD EPYC).", "PBEsol relaxation and displacements, in VASP, in the small cell (64 atoms): 528 s on 16 vCPUs (AMD EPYC).", "RPBE relaxation and displacements, in VASP, in the small cell (64 atoms): 469 s on 16 vCPUs (AMD EPYC).", "r²SCAN single point at another spin, in VASP, in the small cell (64 atoms): 153 s on 32 vCPUs (AMD EPYC)."]}